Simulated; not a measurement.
{"property": "nucleation of a metal on a surface: a small cluster, flat against heaped", "metal": "Nb", "atoms": 6, "substrate": "Ta(110)", "series": ["Nb clusters on Ta(110), by the number of atoms", "Clusters of 6 atoms on Ta(110), by the metal", "Clusters of 6 Nb atoms, by the substrate"], "slab": "The slab was cut from the bulk crystal, and its lowest 48 atoms are held. Its cell has 96 atoms.", "method": "Plane-wave PAW DFT, with a dipole correction, a 3×3 k-mesh and 0.15 eV of Gaussian smearing, from which the energies are extrapolated to none. r²SCAN+rVV10 (cutoff 450 eV) chose the structures. RPBE (420 eV) and PBEsol (420 eV) relaxed those again wherever they give a value, with no wider search. Each of these has its own lattice constant. In the DFT code each final energy had a search for lower electronic states with collinear spins, which doesn't try every magnetic order. There is no spin–orbit, zero-point or thermal term, and no vibrations were calculated. The free atom is in each method's lowest state, which needn't be the real atom's.", "search": "The learned potentials PET-MAD-S v1.6.0 and PET-OMat-S v1.0.0 (with D3) relaxed 200 random, grown and altered starts, and any that split or came within 4.3 Å of its periodic image was dropped. r²SCAN+rVV10 at 450 eV on a 2×2 k-mesh shifted off Γ began to relax 17 of their low structures, and went on with 5, of which 3 had the full settings. A potential also chose some of the relaxations' steps, but every structure here ends on DFT's own forces (at most 0.06 eV/Å, or 0.08 in the other relaxed methods).", "definitions": "A cluster is heaped if an atom sits on top of others, or stands over 1.2 Å above one and clearly further from the slab, so an upright one counts. Any other is called flat, and can be tilted, puckered or even three-dimensional. Either may be a saddle. One under which a bond of the slab has parted counts apart, as reacted. Reactions, alloying and defects weren't searched for. But for their difference, the energies are of the lower of flat and heaped, and a positive binding is a gain.", "known_errors": "This method missed our own marks against measurements. In r²SCAN+rVV10, dimers' binding on metals had a median error of 47% (0.09 eV; always guessing the measured median gives 34%), too strong in 6 of 14, with the right sign in 10 of 11 changes over 0.1 eV. Lone atoms' binding, nearly all on metals, had a median error of 26% (0.53 eV; always guessing the measured median gives 15%), too strong in 21 of 26, with the right sign in 48 of 62 changes over 0.1 eV. Whether the flat cluster of six is the lower gave the observed wetting in 50 of 59 pairs, and wrongly said 'wets' in 9 and 'does not wet' in 0, while guessing that metals alone are wetted gets 50. No nitride, silica or passivated face was among these. A search of twice the effort from another seed, on 25 random pairs of this sort, ended over 0.1 eV lower for 8 of 129 structures and as much higher for 1 (by at most 1.2 eV, or 11% of that one's binding against free atoms). It found 6 forms that the first hadn't, and missed 3. With a denser mesh (and a metal one layer thicker) or a wider sheet, the binding per atom of 12 clusters of four against free atoms moved by at most 0.09 eV (2%). Heaped less flat moved by at most 0.11 eV (10% of its mean size), but for one case whose new search missed the lowest heap, by 2.0 eV.", "doubts": ["Some of these results are doubtful; see the notes after them."], "energies_eV": {"heaped less flat, for the whole cluster (positive if flat is lower)": {"r²SCAN+rVV10": 0.71, "RPBE": 0.56, "PBEsol": 0.63}, "binding per atom, against lone adatoms": {"r²SCAN+rVV10": 0.6, "RPBE": 0.63, "PBEsol": 0.77}, "binding of the last atom, against a lone adatom": {"r²SCAN+rVV10": 0.83, "RPBE": 0.8, "PBEsol": 0.98}, "energy per atom over the bulk metal": {"r²SCAN+rVV10": 0.34, "RPBE": 0.31, "PBEsol": 0.43}, "binding per atom, against free atoms": {"r²SCAN+rVV10": 6.42, "RPBE": 6.08, "PBEsol": 7.27}, "binding against two clusters, of 4 and 2 atoms": {"r²SCAN+rVV10": 1.05, "RPBE": 0.82, "PBEsol": 1.09}, "binding against two clusters, of 3 and 3 atoms": {"r²SCAN+rVV10": 1.11, "RPBE": 0.94, "PBEsol": 1.23}}, "agreement_on_the_sign": {"heaped less flat, for the whole cluster (positive if flat is lower)": "all 3 methods agree", "binding per atom, against lone adatoms": "all 3 methods agree"}, "structures_in_r²SCAN+rVV10": {"surface_cell_ang": [[11.41, -8.07], [7.61, 10.76]], "flat": {"shape": "planar", "raised_atoms": 0, "distances_between_neighbours_ang": [2.69, 2.69, 2.76, 2.76, 2.86, 2.86, 3.13, 3.13, 3.22], "each_atom's_nearest_in_the_slab_ang": ["Ta 2.63, Ta 2.69", "Ta 2.58, Ta 2.68, Ta 2.88", "Ta 2.63, Ta 2.69", "Ta 2.64, Ta 2.66", "Ta 2.58, Ta 2.68, Ta 2.88", "Ta 2.74, Ta 2.80"], "heights_over_the_clean_slab's_highest_atom_but_H_ang": [2.09, 1.98, 2.09, 2.05, 1.98, 2.23], "largest_move_of_a_slab_atom_but_H_ang": 0.17, "bader_charge_e": -0.44, "atoms'_Hirshfeld_moments_muB": [0.1, 0.0, 0.1, 0.3, 0.0, 0.0], "moment_of_the_cell_muB": 0.7, "work_function_eV": 4.05, "binding_within_the_cluster_lifted_off_and_frozen_eV": 14.21, "binding_of_that_frozen_cluster_to_the_slab_eV": 24.28, "distance_to_its_periodic_image_ang": 8.6, "atoms_from_its_middle_ang": ["Nb -2.41 0.49 0.02", "Nb -0.56 3.00 -0.09", "Nb 1.27 -2.11 0.02", "Nb -1.59 -2.25 -0.02", "Nb 3.02 0.48 -0.09", "Nb 0.27 0.38 0.16"], "nearest_slab_atoms_ang": ["Ta -1.60 1.79 -2.12", "Ta 2.22 -0.91 -2.12", "Ta -0.64 -0.90 -2.09", "Ta -2.56 -3.62 -2.08", "Ta 0.33 4.59 -2.06", "Ta 4.22 1.84 -2.06", "Ta -3.51 -0.93 -1.98", "Ta 0.29 -3.62 -1.98", "Ta 1.34 1.89 -1.95", "Ta -2.55 4.52 -1.99", "Ta 5.11 -0.90 -1.99", "Ta 3.22 -3.61 -2.02", "Ta -4.48 1.84 -2.02"]}, "heaped": {"shape": "three-dimensional", "raised_atoms": 1, "distances_between_neighbours_ang": [2.55, 2.68, 2.68, 2.68, 2.7, 2.7, 2.72, 2.72, 3.03, 3.03], "each_atom's_nearest_in_the_slab_ang": ["Ta 2.67, Ta 2.76", "Ta 2.59, Ta 2.78", "Ta 2.60, Ta 2.78", "Ta 2.67, Ta 2.76", "Ta 3.04", "Ta 2.60, Ta 2.78"], "heights_over_the_clean_slab's_highest_atom_but_H_ang": [2.26, 2.08, 2.12, 2.26, 3.34, 2.12], "largest_move_of_a_slab_atom_but_H_ang": 0.38, "bader_charge_e": -0.24, "atoms'_Hirshfeld_moments_muB": [0.0, 0.0, 0.0, 0.0, 0.0, 0.0], "moment_of_the_cell_muB": 0.0, "work_function_eV": 3.94, "binding_within_the_cluster_lifted_off_and_frozen_eV": 17.35, "binding_of_that_frozen_cluster_to_the_slab_eV": 20.43, "distance_to_its_periodic_image_ang": 9.0, "atoms_from_its_middle_ang": ["Nb 0.01 -2.31 -0.10", "Nb 1.39 1.97 -0.29", "Nb -1.63 1.86 -0.24", "Nb -2.18 -0.76 -0.10", "Nb 0.12 0.16 0.97", "Nb 2.29 -0.92 -0.24"], "nearest_slab_atoms_ang": ["Ta 2.23 3.15 -2.43", "Ta -0.63 3.14 -2.28", "Ta 3.17 0.45 -2.28", "Ta 1.35 -2.37 -2.42", "Ta -2.68 0.48 -2.42", "Ta -1.62 -2.29 -2.33", "Ta 0.16 0.23 -2.06", "Ta -3.54 3.20 -2.31", "Ta 4.20 -2.27 -2.31"]}}, "lone_adatom": {"binding_against_the_free_atom_eV": {"r²SCAN+rVV10": 5.81, "RPBE": 5.45, "PBEsol": 6.5}, "in_r²SCAN+rVV10": {"each_atom's_nearest_in_the_slab_ang": ["Ta 2.58, Ta 2.58, Ta 2.94, Ta 2.94"], "heights_over_the_clean_slab's_highest_atom_but_H_ang": [1.87], "largest_move_of_a_slab_atom_but_H_ang": 0.09, "bader_charge_e": -0.06, "atoms'_Hirshfeld_moments_muB": [1.2], "moment_of_the_cell_muB": 1.0, "work_function_eV": 4.64}}, "free_atom's_unpaired_electrons": {"r²SCAN+rVV10": 5.0, "RPBE": 5.0, "PBEsol": 5.0}, "bulk_metal_cohesive_energy_eV": {"r²SCAN+rVV10": 6.76, "RPBE": 6.39, "PBEsol": 7.7}, "clean_slab_in_r²SCAN+rVV10": {"work_function_eV": 4.99}, "other_runs": "Those of the lone adatom, the clean slab and the other references are in this pair's record of two atoms, and each smaller cluster's in its own.", "notes_on_the_results": {"doubts": ["The program questioned the state or energy of the free atom in PBEsol (fractionally_occupied_shell)."]}, "run_times": ["search for a cluster's structures on the learned potential PET-MAD-S v1.6.0 (102 atoms): 540 s on 8 vCPUs (AMD EPYC).", "search for a cluster's structures on the learned potential PET-OMat-S v1.0.0 (102 atoms): 289 s on 8 vCPUs (AMD EPYC).", "r²SCAN+rVV10 points of a first look at a cluster (first steps chosen on PET-MAD-S v1.6.0, corrected to them), in the DFT code, 11 runs (102 atoms): 326 to 1,451 s each on 8 vCPUs (AMD EPYC, AMD EPYC 9755, Intel Xeon).", "r²SCAN+rVV10 points of a first look at a cluster (first steps chosen on PET-OMat-S v1.0.0, corrected to them), in the DFT code, 6 runs (102 atoms): 598 to 734 s each on 8 vCPUs (AMD EPYC 9755, Intel Xeon).", "relaxation of a cluster on the slab, with no result as it ran out of memory: 1,601 s on 32 vCPUs (Intel Xeon).", "r²SCAN+rVV10 points that relax a cluster, with the search for lower states (first steps chosen on PET-MAD-S v1.6.0, corrected to them), in the DFT code (102 atoms): 2,631 s on 60 vCPUs (AMD EPYC).", "r²SCAN+rVV10 points that relax a cluster, with the search for lower states (first steps chosen on PET-MAD-S v1.6.0, corrected to them), in the DFT code, 2 runs (102 atoms): 2,034 to 3,926 s each on 32 vCPUs (AMD EPYC, Intel Xeon).", "RPBE points that relax a cluster, with the search for lower states (first steps chosen on PET-MAD-S v1.6.0, corrected to them), in the DFT code, 2 runs (102 atoms): 1,013 to 1,380 s each on 32 vCPUs (Intel Xeon).", "PBEsol points that relax a cluster, with the search for lower states (first steps chosen on PET-MAD-S v1.6.0, corrected to them), in the DFT code, 2 runs (102 atoms): 764 to 1,107 s each on 32 vCPUs (AMD EPYC, Intel Xeon).", "r²SCAN+rVV10 single points of a cluster lifted off its slab, with the search for lower states, in the DFT code, 2 runs (6 atoms): 452 to 873 s each on 8 vCPUs (AMD EPYC 9755)."]}